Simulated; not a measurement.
{"material": "Pnna BiNbO₄(010) on Pnma NdBO₃(011)", "family": "junctions of semiconductors and insulators", "design": {"substrate": "NdBO3", "film": "BiNbO4", "fit": 1}, "method": "One abrupt interface between two stoichiometric slabs in vacuum, at 0 K, with the film strained to the substrate. Indices are on the axes of each space group's standard setting. Each crystal was relaxed beforehand in r²SCAN+rVV10 in VASP. The learned potential PET-MAD ranked its faces and endings, and with D3 chose the arrangement, and but for magnetic metals and some other magnets set the film's thinning and inner displacements and each slab's far face, which DFT holds as they are. r²SCAN+rVV10 in our DFT code (PAW, 480 eV, dipole correction) relaxed up to 6 Å on each side of the interface, and the same atoms of each slab alone, for up to three pairs of endings. The values are those of the pair with the highest work of separation less the cost of its two cuts, which is the potential's less what the bare slabs gain in DFT. Band edges are those of the unstrained bulk crystals in HSE06, plus any spin–orbit shift from r²SCAN in VASP, lined up by the atoms' potentials in each slab's middle, and followed to the interface along any field there.", "check_against_measurements": {"summary": "The valence offsets were compared with published measurements on 103 pairs, whatever face was measured, and the conduction offsets on 40, many of them derived from measured gaps. They were 0.91 and 0.93 eV off (root mean square). Half of the valence offsets were within 0.38 eV, but 19 missed by over 1 eV, and the worst by 3.9 eV. Sorted afterwards, those with a face that is said to be made neutral by a partly filled plane, or with a warning of a field, did no better than predicting no change, and those with a gap of over 6 eV were about 1.2 eV off. The work and the dipole are unchecked. About a fifth of the library was added after this comparison: most of its magnets, ordered alloys and semimetals, every crystal of over 24 atoms, and those with Pr, Nd or a noble gas.", "properties": {"valence offset": {"bar": "missed, with a mean error in a change of 0.92 eV, against a bar of 0.35 and 1.76 for predicting no change", "least_change_taken_as_resolved": "0.95 eV"}, "conduction offset": {"bar": "missed, with a mean error in a change of 0.70 eV, against a bar of 0.35 and 1.42 for predicting no change", "least_change_taken_as_resolved": "0.95 eV"}}}, "warnings": ["The 4f electrons of Nd are held in the core, as for a trivalent atom, by pslibrary's PAW files with an added f projector that was set by agreement with VASP.", "In real NdBO₃, 4f levels can lie inside this gap, which may then be narrower by half an eV or more, and neither code has them.", "Nothing tests how far the two crystals would react in time, or whether this interface could be grown. Other faces, endings or oxygen contents can give very different values."], "caution": "Some of these results are doubtful; see the notes after them.", "substrate": {"formula": "NdBO3", "space_group": "Pnma", "lattice_lengths_A": [5.695, 5.04, 8.076], "face": "(011)", "cells_in_the_ending": 1, "outer_planes_before_relaxing": "Nd₂O₂, O₄ at 0.7 Å, B₄ at 1.4 Å, O₄ at 2.2 Å", "on_the_relaxed_bare_face": "each element's outermost atom lies at a depth of 0.0 Å for O, 0.2 Å for Nd and 1.3 Å for B", "hse06_gap_eV": 6.42, "r2scan_rvv10_gap_without_spin_orbit_coupling_eV": 5.26, "spin_orbit_coupling_included": true, "bare_ionisation_energy_eV": 5.77, "bare_electron_affinity_eV": -0.65}, "film": {"formula": "BiNbO4", "space_group": "Pnna", "lattice_lengths_A": [5.681, 11.672, 4.98], "face": "(010)", "cells_in_the_ending": 1, "outer_planes_before_relaxing": "Bi, O₂ at 1.2 Å, O₂ at 2.2 Å, Nb₂ at 2.9 Å (the cut goes through a plane of Bi₂, and leaves it partly filled, with Bi)", "on_the_relaxed_bare_face": "each element's outermost atom lies at a depth of 0.0 Å for Bi, 0.5 Å for O and 2.2 Å for Nb", "note": "The lattice lengths are the unstrained crystal's, and the bare levels the strained film's.", "hse06_gap_eV": 4.14, "r2scan_rvv10_gap_without_spin_orbit_coupling_eV": 3.42, "spin_orbit_coupling_included": true, "bare_ionisation_energy_eV": 5.87, "bare_electron_affinity_eV": 1.73}, "fit": "2 cells of BiNbO₄(010) on 1 of NdBO₃(011), with [100] along [100], in 54.2 Å² and 196 atoms; the film is strained by +0.3% and −4.4% in the plane and +1.7% along its normal", "values": {"valence_offset_eV": 0.52, "conduction_offset_eV": -1.76, "work_of_separation_J_per_m2": 1.72, "shortest_distance_across_A": 2.39, "interface_dipole_eV": 0.62, "alignment": "straddling (type I), with the lower conduction edge in BiNbO₄ and the higher valence edge in BiNbO₄"}, "standard_errors": {}, "definitions": {"valence_offset_eV": "The film's valence edge less the substrate's.", "conduction_offset_eV": "The film's conduction edge less the substrate's.", "work_of_separation_J_per_m2": "The energy to part the interface into two relaxed slabs, with the film still strained.", "shortest_distance_across_A": "The shortest distance between an atom of the substrate and one of the film.", "interface_dipole_eV": "How far joining raises the film's levels against the substrate's, from where a common vacuum level puts them."}, "search": ["the learned potential PET-MAD, with D3's dispersion, relaxed 32 placings, and has a work of separation of 1.69 J/m² for this one", "NdBO₃ ends, before relaxing and in one cell of its face, in Nd₂O₂, O₄ at 0.7 Å, B₄ at 1.4 Å, O₄ at 2.2 Å", "BiNbO₄ ends, before relaxing and in one cell of its face, in Bi, O₂ at 1.2 Å, O₂ at 2.2 Å, Nb₂ at 2.9 Å (the cut goes through a plane of Bi₂, and leaves it partly filled, with Bi)", "the potential has no spin, and was given La in place of Nd"], "other_endings": [], "bonding": "shortest distance across 2.39 Å (O–Nd, the film's atom first); contacts within 1.17 times their covalent radii and 0.7 Å of both atoms' shortest: O–Nd 7.4 per nm² at 2.39–2.56 Å, Bi–O 5.5 per nm² at 2.41–2.50 Å", "structure": {"cell_A": [[5.695, 0.0, 0.0], [0.0, 9.519, 0.0], [0.0, 0.0, 57.6]], "symbols": "Nd Nd O O O O O O B B B B O O O O O O Nd Nd Nd Nd O O O O O O B B B B O O O O O O Nd Nd Nd Nd O O O O O O B B B B O O O O O O Nd Nd Nd Nd O O O O O O B B B B O O O O O O Nd Nd Nd Nd O O O O O O B B B B O O O O O O Nd Nd Bi O O O O Nb Nb O O O O Bi Bi O O O O Nb Nb O O O O Bi Bi O O O O Nb Nb O O O O Bi Bi O O O O Nb Nb O O O O Bi Bi O O O O Nb Nb O O O O Bi Bi O O O O Nb Nb O O O O Bi Bi O O O O Nb Nb O O O O Bi Bi O O O O Nb Nb O O O O Bi", "substrate_atoms": 100, "positions_from_the_learned_potential_A": [[1.45, 2.32, 6.84], [1.4, 7.08, 6.84], [0.69, 4.68, 6.7], [2.15, 9.43, 6.7], [3.36, 5.96, 7.41], [5.19, 1.2, 7.41], [3.36, 3.52, 7.45], [5.18, 8.28, 7.45], [3.35, 4.75, 8.03], [5.19, 9.51, 8.03], [2.3, 9.44, 8.06], [0.54, 4.68, 8.06], [2.3, 1.11, 8.75], [0.54, 5.87, 8.76], [2.25, 8.27, 8.79], [0.59, 3.51, 8.79], [5.14, 0.01, 9.44], [3.4, 4.77, 9.44], [4.26, 2.39, 9.56], [4.29, 7.15, 9.56], [1.49, 4.86, 11.0], [1.36, 0.1, 11.0], [0.52, 7.2, 11.17], [2.33, 2.44, 11.17], [3.42, 8.56, 11.72], [5.12, 3.8, 11.72], [3.35, 6.19, 11.8], [5.19, 1.43, 11.8], [3.33, 7.41, 12.44], [5.22, 2.65, 12.44], [2.37, 2.47, 12.55], [0.48, 7.23, 12.55], [2.34, 3.69, 13.18], [0.5, 8.45, 13.18], [2.27, 1.32, 13.27], [0.58, 6.08, 13.27], [5.19, 2.68, 13.81], [3.35, 7.44, 13.81], [4.23, 5.03, 13.92], [4.32, 0.27, 13.92], [1.47, 7.52, 15.34], [1.38, 2.76, 15.34], [0.5, 0.35, 15.45], [2.34, 5.11, 15.45], [3.42, 1.71, 15.99], [5.12, 6.47, 15.99], [3.35, 8.86, 16.08], [5.19, 4.1, 16.08], [3.33, 0.55, 16.71], [5.22, 5.31, 16.71], [2.37, 5.14, 16.82], [0.48, 0.38, 16.82], [2.34, 6.36, 17.46], [0.5, 1.6, 17.46], [2.27, 3.99, 17.54], [0.58, 8.75, 17.54], [5.19, 5.35, 18.09], [3.35, 0.59, 18.09], [4.23, 7.69, 18.2], [4.32, 2.93, 18.2], [1.47, 0.67, 19.61], [1.38, 5.43, 19.61], [0.5, 3.02, 19.72], [2.34, 7.78, 19.72], [3.42, 4.38, 20.27], [5.12, 9.14, 20.27], [3.35, 2.01, 20.36], [5.19, 6.76, 20.36], [3.33, 3.22, 20.99], [5.22, 7.98, 20.99], [2.37, 7.81, 21.1], [0.48, 3.05, 21.1], [2.34, 9.03, 21.73], [0.5, 4.27, 21.73], [2.27, 6.66, 21.82], [0.58, 1.9, 21.83], [5.19, 8.01, 22.36], [3.36, 3.25, 22.37], [4.23, 0.83, 22.55], [4.3, 5.6, 22.55], [1.46, 3.32, 23.98], [1.39, 8.08, 23.98], [0.54, 5.69, 24.06], [2.34, 0.94, 24.14], [3.41, 6.96, 24.65], [5.14, 2.19, 24.68], [3.41, 4.6, 24.81], [5.12, 9.34, 24.79], [3.35, 5.83, 25.4], [5.16, 1.04, 25.41], [2.36, 0.96, 25.51], [0.47, 5.72, 25.43], [2.35, 2.16, 26.18], [0.49, 6.9, 26.08], [2.23, 9.29, 26.19], [0.54, 4.52, 26.11], [5.08, 1.08, 26.79], [3.37, 5.9, 26.78], [4.28, 3.42, 27.03], [4.34, 8.17, 27.02], [4.34, 7.43, 50.9], [5.32, 4.27, 50.13], [2.57, 8.28, 50.27], [0.91, 6.39, 49.09], [3.92, 6.46, 49.09], [2.16, 7.57, 48.5], [5.13, 5.08, 48.38], [0.97, 4.04, 47.68], [3.77, 8.8, 47.73], [5.4, 6.01, 46.61], [2.57, 6.75, 46.71], [4.44, 7.52, 45.47], [1.57, 5.32, 45.48], [0.61, 6.8, 44.3], [3.45, 6.05, 44.29], [5.02, 8.77, 43.21], [2.16, 4.08, 43.18], [3.82, 5.21, 42.51], [0.97, 7.59, 42.5], [5.01, 6.46, 41.83], [2.18, 6.39, 41.8], [0.6, 8.43, 40.72], [3.46, 4.42, 40.71], [4.42, 7.7, 39.53], [1.58, 5.14, 39.54], [5.41, 4.41, 38.35], [2.55, 8.42, 38.36], [0.99, 6.38, 37.25], [3.83, 6.45, 37.28], [2.19, 7.62, 36.56], [5.03, 5.25, 36.58], [0.99, 4.08, 35.87], [3.84, 8.76, 35.89], [5.4, 6.04, 34.78], [2.56, 6.79, 34.79], [4.44, 7.52, 33.6], [1.57, 5.32, 33.6], [0.63, 6.84, 32.42], [3.5, 5.99, 32.42], [4.72, 8.51, 31.23], [1.88, 4.33, 31.28], [3.75, 5.24, 30.58], [0.79, 7.73, 30.64], [5.18, 6.17, 29.82], [2.26, 6.62, 30.01], [0.46, 8.38, 28.76], [3.18, 4.36, 28.93], [1.39, 5.48, 28.22], [4.34, 2.67, 50.9], [5.32, 9.03, 50.13], [2.57, 3.52, 50.27], [0.91, 1.63, 49.09], [3.92, 1.7, 49.09], [2.16, 2.81, 48.5], [5.13, 0.32, 48.38], [0.97, 8.8, 47.68], [3.77, 4.04, 47.73], [5.4, 1.25, 46.61], [2.57, 1.99, 46.71], [4.44, 2.76, 45.47], [1.57, 0.56, 45.48], [0.61, 2.04, 44.3], [3.45, 1.29, 44.29], [5.02, 4.01, 43.21], [2.16, 8.84, 43.18], [3.82, 0.45, 42.51], [0.97, 2.83, 42.5], [5.01, 1.7, 41.83], [2.18, 1.63, 41.8], [0.6, 3.67, 40.72], [3.46, 9.18, 40.71], [4.42, 2.94, 39.53], [1.58, 0.38, 39.54], [5.41, 9.17, 38.35], [2.55, 3.66, 38.36], [0.99, 1.62, 37.25], [3.83, 1.69, 37.28], [2.19, 2.87, 36.56], [5.03, 0.49, 36.58], [0.99, 8.84, 35.87], [3.84, 4.0, 35.89], [5.4, 1.28, 34.78], [2.56, 2.03, 34.79], [4.44, 2.76, 33.6], [1.57, 0.56, 33.6], [0.64, 2.11, 32.46], [3.52, 1.2, 32.45], [4.74, 3.8, 31.27], [1.88, 9.05, 31.24], [3.76, 0.49, 30.58], [0.82, 2.97, 30.66], [5.22, 1.41, 29.94], [2.27, 1.86, 30.09], [0.43, 3.57, 28.8], [3.25, 9.27, 28.86], [1.37, 0.76, 28.22]], "relaxed_positions_A": [[1.45, 2.32, 6.84], [1.4, 7.08, 6.84], [0.69, 4.68, 6.7], [2.15, 9.43, 6.7], [3.36, 5.96, 7.41], [5.19, 1.2, 7.41], [3.36, 3.52, 7.45], [5.18, 8.28, 7.45], [3.35, 4.75, 8.03], [5.19, 9.51, 8.03], [2.3, 9.44, 8.06], [0.54, 4.68, 8.06], [2.3, 1.11, 8.75], [0.54, 5.87, 8.76], [2.25, 8.27, 8.79], [0.59, 3.51, 8.79], [5.14, 0.01, 9.44], [3.4, 4.77, 9.44], [4.26, 2.39, 9.56], [4.29, 7.15, 9.56], [1.49, 4.86, 11.0], [1.36, 0.1, 11.0], [0.52, 7.2, 11.17], [2.33, 2.44, 11.17], [3.42, 8.56, 11.72], [5.12, 3.8, 11.72], [3.35, 6.19, 11.8], [5.19, 1.43, 11.8], [3.33, 7.41, 12.44], [5.22, 2.65, 12.44], [2.37, 2.47, 12.55], [0.48, 7.23, 12.55], [2.34, 3.69, 13.18], [0.5, 8.45, 13.18], [2.27, 1.32, 13.27], [0.58, 6.08, 13.27], [5.19, 2.68, 13.81], [3.35, 7.44, 13.81], [4.23, 5.03, 13.92], [4.32, 0.27, 13.92], [1.47, 7.52, 15.34], [1.38, 2.76, 15.34], [0.5, 0.35, 15.45], [2.34, 5.11, 15.45], [3.42, 1.71, 15.99], [5.12, 6.47, 15.99], [3.35, 8.86, 16.08], [5.19, 4.1, 16.08], [3.33, 0.55, 16.71], [5.22, 5.31, 16.71], [2.37, 5.14, 16.82], [0.48, 0.38, 16.82], [2.34, 6.36, 17.46], [0.5, 1.6, 17.46], [2.27, 3.99, 17.54], [0.58, 8.75, 17.54], [5.19, 5.35, 18.09], [3.35, 0.59, 18.09], [4.23, 7.69, 18.2], [4.32, 2.93, 18.2], [1.47, 0.67, 19.61], [1.38, 5.43, 19.61], [0.5, 3.02, 19.72], [2.34, 7.78, 19.72], [3.42, 4.38, 20.27], [5.12, 9.14, 20.27], [3.35, 2.01, 20.36], [5.19, 6.76, 20.36], [3.33, 3.22, 20.99], [5.22, 7.98, 20.99], [2.37, 7.81, 21.1], [0.48, 3.05, 21.1], [2.34, 9.03, 21.73], [0.5, 4.27, 21.73], [2.28, 6.66, 21.82], [0.57, 1.9, 21.82], [5.18, 8.02, 22.36], [3.36, 3.26, 22.36], [4.23, 0.84, 22.48], [4.31, 5.6, 22.48], [1.47, 3.33, 23.89], [1.38, 8.09, 23.88], [0.53, 5.7, 23.93], [2.35, 0.95, 24.0], [3.41, 7.01, 24.56], [5.15, 2.23, 24.58], [3.37, 4.64, 24.7], [5.17, 9.38, 24.68], [3.35, 5.87, 25.31], [5.16, 1.08, 25.31], [2.37, 0.99, 25.37], [0.47, 5.74, 25.29], [2.37, 2.19, 26.02], [0.49, 6.94, 25.93], [2.26, 9.31, 26.04], [0.52, 4.54, 25.97], [5.03, 1.1, 26.68], [3.42, 5.93, 26.69], [4.28, 3.44, 26.82], [4.33, 8.2, 26.79], [4.33, 7.36, 50.75], [5.31, 4.21, 49.99], [2.56, 8.22, 50.12], [0.9, 6.32, 48.95], [3.9, 6.39, 48.95], [2.14, 7.51, 48.36], [5.12, 5.02, 48.23], [0.96, 3.98, 47.53], [3.75, 8.73, 47.58], [5.38, 5.95, 46.47], [2.55, 6.68, 46.56], [4.42, 7.46, 45.33], [1.56, 5.25, 45.33], [0.59, 6.74, 44.15], [3.44, 5.98, 44.15], [5.01, 8.7, 43.06], [2.15, 4.02, 43.04], [3.8, 5.15, 42.37], [0.95, 7.53, 42.35], [5.0, 6.4, 41.68], [2.16, 6.32, 41.66], [0.59, 8.36, 40.58], [3.44, 4.36, 40.57], [4.4, 7.63, 39.39], [1.57, 5.08, 39.39], [5.39, 4.34, 38.21], [2.54, 8.35, 38.21], [0.97, 6.32, 37.11], [3.81, 6.39, 37.13], [2.17, 7.56, 36.42], [5.02, 5.18, 36.43], [0.97, 4.01, 35.72], [3.82, 8.69, 35.75], [5.38, 5.97, 34.64], [2.55, 6.72, 34.65], [4.42, 7.46, 33.45], [1.56, 5.25, 33.46], [0.61, 6.8, 32.29], [3.49, 5.9, 32.28], [4.66, 8.43, 31.1], [1.83, 4.26, 31.12], [3.7, 5.17, 30.43], [0.73, 7.67, 30.48], [5.15, 6.08, 29.73], [2.21, 6.54, 29.89], [0.4, 8.32, 28.6], [3.15, 4.29, 28.75], [1.38, 5.43, 28.09], [4.33, 2.6, 50.75], [5.31, 8.97, 49.99], [2.56, 3.46, 50.12], [0.9, 1.56, 48.95], [3.9, 1.63, 48.95], [2.14, 2.75, 48.36], [5.12, 0.26, 48.23], [0.96, 8.74, 47.53], [3.75, 3.97, 47.58], [5.38, 1.19, 46.47], [2.55, 1.93, 46.56], [4.42, 2.7, 45.33], [1.56, 0.49, 45.33], [0.59, 1.98, 44.15], [3.44, 1.22, 44.15], [5.01, 3.94, 43.06], [2.15, 8.78, 43.04], [3.8, 0.39, 42.37], [0.95, 2.77, 42.35], [5.0, 1.64, 41.68], [2.16, 1.56, 41.66], [0.59, 3.6, 40.58], [3.44, 9.12, 40.57], [4.4, 2.87, 39.39], [1.57, 0.32, 39.39], [5.39, 9.1, 38.21], [2.54, 3.59, 38.21], [0.97, 1.56, 37.11], [3.81, 1.63, 37.13], [2.17, 2.8, 36.42], [5.02, 0.42, 36.43], [0.97, 8.77, 35.72], [3.82, 3.93, 35.75], [5.38, 1.21, 34.64], [2.55, 1.96, 34.65], [4.42, 2.7, 33.45], [1.56, 0.49, 33.46], [0.62, 2.06, 32.32], [3.5, 1.12, 32.31], [4.68, 3.7, 31.12], [1.83, 8.99, 31.07], [3.71, 0.43, 30.42], [0.76, 2.91, 30.5], [5.21, 1.32, 29.82], [2.24, 1.79, 29.95], [0.37, 3.53, 28.65], [3.24, 9.18, 28.7], [1.36, 0.69, 28.09]], "largest_force_eV_per_A": 0.04}, "notes_on_the_results": {"known_limit": "BiNbO₄'s gap here, which adds spin–orbit shifts from r²SCAN in VASP to HSE06's edges at a set of k-points, is probably wider than HSE06's own. ", "warnings": ["BiNbO₄'s bare levels, and so the dipole, are those of its partly filled plane, and may be far from a real surface's. So may the line-up, where the crystals hardly bond."]}, "run_times": ["structure search with the learned potential PET-MAD and D3 (196 atoms): 830 s on 16 vCPUs (AMD EPYC).", "r²SCAN+rVV10 potentials and edges of a bulk crystal in our DFT code, 2 runs (20 to 24 atoms): 6 to 11 s each on 16 vCPUs (AMD EPYC, Intel Xeon).", "HSE06 band edges of a bulk crystal in our DFT code (20 atoms): 146 s on 16 vCPUs (AMD EPYC).", "HSE06 band edges of a bulk crystal in our DFT code (24 atoms): 8 s on 60 vCPUs (AMD EPYC).", "r²SCAN+rVV10 relaxation of a slab in our DFT code, 3 runs (96 to 196 atoms): 117 to 568 s each on 16 vCPUs (AMD EPYC).", "r²SCAN+rVV10 single point of a slab in our DFT code, 3 runs (96 to 196 atoms): 29 to 157 s each on 16 vCPUs (AMD EPYC, Intel Xeon)."]}